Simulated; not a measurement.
{"film": "amorphous In–Ga–Zn oxide (In:Ga:Zn = 10:1:1)", "defect": "an added N₂ molecule", "method": "Plane-wave PAW DFT in our DFT code, at the one k-point (¼, ¼, ¼) and at the film's own fixed lattice. r²SCAN found the structures, with the middle of a smooth cutoff at 330 eV in the searches and then at 540 eV. HSE06, DD-PBE0 and HISS are single points at those structures, at 510 eV. DD-PBE0 has 1/ε∞ = 0.25 of exact exchange, by the film's calculated ε∞, and HISS is a double range-separated hybrid. An even number of electrons was relaxed without spin, and then tested for a lower magnetic state in r²SCAN, but not in the hybrids. \"HSE06, relaxed\" is no single point, but has each structure converged again in HSE06. At each charge DFT relaxed starting structures about the site. Where a first round of those gave a form of the wanted sort, with an even number of electrons, a learned potential proposed more. The lowest form of that sort was taken, which needn't be the lowest in the cell. Where hops were searched, it then settled, step by step, into any lower minimum that it reaches with its charge kept, either over less than 0.2 eV or, if that minimum is no hop away, by a way no higher than its lowest hop. The film wasn't annealed about it. Only whole, neutral N₂ was searched. The first starts lay within about 3.5 Å of the chosen O, and were followed wherever they relaxed to. No dispersion correction was added, which would lower a molecule's energy in the film. Its turning and rattling are treated as harmonic vibrations, which is crude in a wide void. A formation energy counts from the free molecule at rest. A site that has no such form, as one that traps nothing, has no value. Two sites that lead to one form count once. Each quantity is over the sites that have it in all the methods shown, if there are at least four, and a method that lacks over a fifth of its sites isn't shown. Any groups are by the metals about the defect's anion, or for a level or a filling about the O that was taken out.", "film's_making": "The film is modelled by 7 cubic, periodic and stoichiometric cells of 177 atoms, with no surface and no hydrogen of their own. A learned potential cooled each from a melt, at 30 K/ps from 1,900 to 700 K, at no pressure. Most compositions were cooled more slowly, but those like this one then tend to crystallise. 1 more of this film's cells was dropped for beginning to crystallise. r²SCAN relaxed the cells to zero pressure, though a cube keeps a shear stress of about 1 GPa, and aged them: it put a vacancy (neutral, and +2) or a proton at each O, or a hydride beside each metal atom, relaxed, undid that and relaxed again, and kept any form that was over 0.04 eV lower with no O–O or metal–metal bond. A wider search can still find lower ones. A sputtered or ALD film isn't made so, and its structure may differ.", "known_errors": {"levels": "At 30 sites of ten such defects in three compositions, r²SCAN's search was repeated with up to twice the starts and other random shakes. Of their 55 forms, 51 kept their energy within 0.05 eV. The other four differed by 0.3 to 0.5 eV (20 to 35% of r²SCAN's mean gap), two each way, so a search can miss a lower form. In cells four times as large, relaxed again in r²SCAN at the lower cutoff and with no new search, 55 formation energies moved by 0.13 eV, and 39 levels by 0.12 (root mean squares; both about 9% of that gap). Those of charged added O, of two holes and of two trapped electrons moved by up to 0.5. At the same structures, 16 r²SCAN levels differed in VASP by 0.04 eV, and 47 formation energies by 0.08 (root mean squares; 3 and 6% of that gap)."}, "lab_check": {"levels": "No energy or level of this defect in an amorphous film was compared with a measurement, so those and their trends with composition are unchecked."}, "density_g/cm³": 6.57, "sites": "7 in 7 cells, each an O that was chosen beside its cell's widest void", "of_which_had_their_hops_searched,_and_so_could_settle_lower": 7, "mean_gap_eV": {"r²SCAN": 1.03, "HSE06": 2.05, "DD-PBE0": 2.74, "HISS": 2.95, "HSE06, relaxed": 2.12}, "the formation energy at charge 0, in eV": {"sites": 6, "mean": {"r²SCAN": 1.12, "HSE06": 1.51, "DD-PBE0": 1.49, "HISS": 1.4, "HSE06, relaxed": 1.5}, "standard_deviation": {"r²SCAN": 0.44, "HSE06": 0.46, "DD-PBE0": 0.46, "HISS": 0.47, "HSE06, relaxed": 0.46}, "least": {"r²SCAN": 0.39, "HSE06": 0.76, "DD-PBE0": 0.75, "HISS": 0.64, "HSE06, relaxed": 0.76}, "most": {"r²SCAN": 1.54, "HSE06": 2.01, "DD-PBE0": 1.99, "HISS": 1.9, "HSE06, relaxed": 2.01}}}